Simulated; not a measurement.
{"material": "P6/mmm YSi₂(10-10) on Fm-3m CaF₂(111)", "family": "metals on semiconductors and insulators", "design": {"substrate": "CaF2", "film": "YSi2 P6/mmm", "fit": 1}, "method": "One abrupt interface between two stoichiometric slabs in vacuum, at 0 K, with the film strained to the substrate. Indices are on the axes of each space group's standard setting. Each crystal was relaxed beforehand in r²SCAN+rVV10 in VASP. The learned potential PET-MAD ranked its faces and endings, and with D3 chose the arrangement, and but for magnetic metals and some other magnets set the film's thinning and inner displacements and each slab's far face, which DFT holds as they are. r²SCAN+rVV10 in our DFT code (PAW, 480 eV, dipole correction) relaxed up to 6 Å on each side of the interface, and the same atoms of each slab alone, for up to three pairs of endings. The values are those of the pair with the highest work of separation less the cost of its two cuts, which is the potential's less what the bare slabs gain in DFT. Band edges are those of the unstrained bulk crystals in HSE06, plus any spin–orbit shift from r²SCAN in VASP, lined up by the atoms' potentials in each slab's middle, and followed to the interface along any field there.", "check_against_measurements": {"summary": "The barriers were compared with published measurements on 249 pairs, whatever face was measured and with a pair's two barriers related by its measured gap, and were 0.45 eV off for electrons and 0.53 for holes (root mean square), with the largest misses on wide gaps. Their differences between two substrates under one metal beat predicting none, though for electrons only narrowly without the gaps of over 5 eV, but those between two metals on one substrate didn't: they were 0.44 eV off against 0.38, though 70% of those measured at 0.2 eV or more had the right sign. The works were compared with those of 62 pairs, mostly from liquid drops on ceramics or glass and then raised by 28% (the median by which the solid metals' calculated surface energies exceed their liquids' measured surface tensions), and were 0.76 J/m² too high on average, most of all on nitrides, SiC and diamond, and their differences were worse than predicting none (1.04 against 0.54 J/m²). The dipole is unchecked. Where two metals' barriers were calculated to differ by 0.65 eV or more, the measured difference was typically a third of that, so a ranking of metals is the calculation's, and may not hold in real contacts. The 25 electron barriers that were calculated at 0.6 eV or less, with 1.5 eV or more for holes, were 0.5 eV too low on average. About a fifth of the library was added after this comparison: most of its magnets, ordered alloys and semimetals, every crystal of over 24 atoms, and those with Pr, Nd or a noble gas. Eleven electron barriers with those metals, seven of them Cr's, were then 0.77 eV off, or 0.43 without Cr on BN, which was 2.2 eV too low. Three more were stopped unfinished.", "properties": {"electron barrier": {"bar": "missed, with an error in a change of substrate of 0.63 eV, against a bar of 0.40 and 1.31 for predicting no change", "least_change_taken_as_resolved": "0.65 eV"}, "hole barrier": {"bar": "missed, with an error in a change of substrate of 0.80 eV, against a bar of 0.40 and 1.71 for predicting no change", "least_change_taken_as_resolved": "0.8 eV"}}, "failed": {"a barrier's change between two metals on one substrate": "an error of 0.44 eV, against a bar of 0.40 and 0.38 for predicting no change", "work of separation": "an error in a change of 1.04 J/m², against a bar of 0.45 and 0.54 for predicting no change"}}, "known_limit": "Against measurements of liquid metals on crystals with a gap, this method's works of separation did worse than predicting no change. They are those of ideal, clean faces, and can be many times the measured ones, above all on diamond, SiC and nitrides. Our DFT code often warns that a k-mesh, which is shifted off Γ, lacks the crystal's symmetry. For 107 bulk crystals with that warning, the HSE06 gaps were within 0.1 eV of VASP's. Its effect on the slabs is untested.", "warnings": ["Nothing tests how far the two crystals would react in time, or whether this interface could be grown. Other faces, endings or oxygen contents can give very different values."], "substrate": {"formula": "CaF2", "space_group": "Fm-3m", "lattice_lengths_A": [5.427, 5.427, 5.427], "face": "(111)", "cells_in_the_ending": 1, "outer_planes_before_relaxing": "F, Ca at 0.8 Å, F at 1.6 Å", "on_the_relaxed_bare_face": "each element's outermost atom lies at a depth of 0.0 Å for F and 0.8 Å for Ca", "hse06_gap_eV": 9.49, "r2scan_rvv10_gap_without_spin_orbit_coupling_eV": 7.94, "spin_orbit_coupling_included": false, "bare_ionisation_energy_eV": 9.65, "bare_electron_affinity_eV": 0.16}, "film": {"formula": "YSi2", "space_group": "P6/mmm", "lattice_lengths_A": [4.067, 4.067, 3.975], "face": "(10-10)", "cells_in_the_ending": 1, "outer_planes_before_relaxing": "Si, Y at 1.2 Å, Si at 2.3 Å", "on_the_relaxed_bare_face": "each element's outermost atom lies at a depth of 0.0 Å for Si and 1.1 Å for Y", "note": "The lattice lengths are the unstrained crystal's, and the bare levels the strained film's.", "bare_work_function_eV": 4.49}, "fit": "5 cells of YSi₂(10-10) on 6 of CaF₂(111), with [0001] along [10-1], in 76.5 Å² and 168 atoms; the film is strained by −1.9% and −3.5% in the plane and +3.0% along its normal", "values": {"electron_barrier_eV": 3.26, "hole_barrier_eV": 6.23, "work_of_separation_J_per_m2": 0.35, "shortest_distance_across_A": 2.29, "interface_dipole_eV": 1.07}, "standard_errors": {}, "definitions": {"electron_barrier_eV": "The substrate's conduction edge less the Fermi level.", "hole_barrier_eV": "The Fermi level less the substrate's valence edge.", "work_of_separation_J_per_m2": "The energy to part the interface into two relaxed slabs, with the film still strained.", "shortest_distance_across_A": "The shortest distance between an atom of the substrate and one of the film.", "interface_dipole_eV": "How far joining raises the film's levels against the substrate's, from where a common vacuum level puts them."}, "search": ["the learned potential PET-MAD, with D3's dispersion, relaxed 32 placings, and has a work of separation of 0.52 J/m² for this one", "CaF₂ ends, before relaxing and in one cell of its face, in F, Ca at 0.8 Å, F at 1.6 Å", "YSi₂ ends, before relaxing and in one cell of its face, in Si, Y at 1.2 Å, Si at 2.3 Å"], "other_endings": [], "bonding": "shortest distance across 2.29 Å (Y–F, the film's atom first); contacts within 1.17 times their covalent radii and 0.7 Å of both atoms' shortest: Y–F 2.6 per nm² at 2.29–2.30 Å, Si–Ca 1.3 per nm² at 3.17 Å", "structure": {"cell_A": [[3.837, 0.0, 0.0], [0.0, 19.94, 0.0], [0.0, 0.0, 46.08]], "symbols": "F Ca F F Ca F F Ca F F Ca F F Ca F F Ca F F Ca F F Ca F F Ca F F Ca F F Ca F F Ca F F Ca F F Ca F F Ca F F Ca F F Ca F F Ca F F Ca F F Ca F F Ca F F Ca F F Ca F F Ca F F Ca F F Ca F F Ca F F Ca F F Ca F F Ca F F Ca F F Ca F F Ca F F Ca F F Ca F F Ca F Si Y Si Si Y Si Si Y Si Si Y Si Si Y Si Si Y Si Si Y Si Si Y Si Si Y Si Si Y Si Si Y Si Si Y Si Si Y Si Si Y Si Si Y Si Si Y Si Si Y Si Si Y Si Si Y Si Si Y Si", "substrate_atoms": 108, "positions_from_the_learned_potential_A": [[0.0, 0.0, 6.72], [1.92, 1.11, 7.53], [0.0, 2.22, 8.32], [1.92, 1.11, 9.86], [3.83, 2.21, 10.64], [0.0, 19.94, 11.43], [0.0, 2.22, 13.0], [0.0, 0.0, 13.79], [1.92, 1.11, 14.57], [0.0, 0.0, 16.14], [1.92, 1.11, 16.92], [0.0, 2.22, 17.7], [1.92, 1.08, 19.3], [3.84, 2.22, 20.01], [3.84, 19.91, 20.88], [0.0, 2.23, 22.36], [0.0, 0.1, 23.15], [1.92, 1.18, 23.92], [1.92, 3.33, 6.72], [0.0, 4.43, 7.53], [1.92, 5.54, 8.32], [0.0, 4.43, 9.86], [1.92, 5.54, 10.64], [1.92, 3.32, 11.43], [1.92, 5.54, 13.0], [1.92, 3.32, 13.79], [0.0, 4.43, 14.57], [1.92, 3.32, 16.14], [3.84, 4.43, 16.92], [1.92, 5.54, 17.7], [3.84, 4.43, 19.28], [1.92, 5.54, 19.98], [1.92, 3.32, 20.81], [1.92, 5.54, 22.31], [1.92, 3.38, 23.12], [3.84, 4.45, 23.87], [0.0, 6.65, 6.72], [1.92, 7.75, 7.53], [0.0, 8.86, 8.32], [1.92, 7.75, 9.86], [3.83, 8.86, 10.64], [0.0, 6.64, 11.43], [0.0, 8.86, 13.0], [3.84, 6.65, 13.79], [1.92, 7.75, 14.57], [3.84, 6.65, 16.14], [1.92, 7.75, 16.92], [0.0, 8.86, 17.7], [1.92, 7.79, 19.29], [3.84, 8.87, 20.01], [3.84, 6.66, 20.8], [0.0, 8.83, 22.4], [3.84, 6.58, 23.07], [1.92, 7.63, 23.93], [1.92, 9.97, 6.72], [0.0, 11.08, 7.53], [1.92, 12.19, 8.32], [0.0, 11.08, 9.86], [1.92, 12.18, 10.64], [1.92, 9.97, 11.43], [1.92, 12.19, 13.0], [1.92, 9.97, 13.79], [0.0, 11.08, 14.57], [1.92, 9.97, 16.14], [3.84, 11.08, 16.92], [1.92, 12.19, 17.7], [3.84, 11.12, 19.34], [1.92, 12.18, 20.07], [1.92, 9.99, 20.9], [1.92, 12.06, 22.69], [1.92, 9.82, 23.19], [0.0, 10.56, 24.45], [0.0, 13.3, 6.72], [1.92, 14.4, 7.53], [0.0, 15.51, 8.32], [1.92, 14.4, 9.86], [3.83, 15.51, 10.64], [0.0, 13.29, 11.43], [0.0, 15.51, 13.0], [3.84, 13.29, 13.79], [1.92, 14.4, 14.57], [3.84, 13.29, 16.14], [1.92, 14.4, 16.92], [0.0, 15.51, 17.7], [1.92, 14.38, 19.36], [3.84, 15.52, 20.06], [3.83, 13.3, 21.03], [0.0, 15.66, 22.54], [3.84, 13.35, 23.3], [1.92, 14.44, 23.89], [1.92, 16.62, 6.72], [0.0, 17.72, 7.53], [1.92, 18.83, 8.32], [0.0, 17.72, 9.86], [1.92, 18.83, 10.64], [1.92, 16.61, 11.43], [1.92, 18.83, 13.0], [1.92, 16.62, 13.79], [0.0, 17.72, 14.57], [1.92, 16.62, 16.14], [3.84, 17.72, 16.92], [1.92, 18.83, 17.7], [3.84, 17.71, 19.32], [1.92, 18.83, 20.03], [1.92, 16.61, 20.91], [1.92, 18.82, 22.5], [1.92, 16.66, 23.23], [0.0, 17.96, 24.37], [1.92, 6.28, 39.36], [3.84, 8.28, 38.26], [1.92, 10.27, 37.07], [1.92, 8.28, 35.82], [3.83, 10.27, 34.61], [1.92, 8.28, 33.49], [1.92, 6.29, 32.25], [3.83, 8.3, 31.13], [1.91, 10.27, 29.91], [1.92, 8.38, 28.6], [3.84, 10.33, 26.68], [1.92, 8.12, 26.26], [1.92, 2.3, 39.36], [3.84, 4.29, 38.26], [1.92, 6.28, 37.07], [1.92, 4.29, 35.82], [3.83, 6.29, 34.61], [1.92, 4.29, 33.49], [1.92, 2.3, 32.25], [3.83, 4.29, 31.12], [1.92, 6.36, 29.9], [1.92, 4.28, 28.76], [3.84, 6.3, 27.59], [1.92, 4.3, 26.48], [1.92, 18.25, 39.36], [3.84, 0.3, 38.26], [1.92, 2.3, 37.07], [1.92, 0.3, 35.82], [3.83, 2.3, 34.61], [1.92, 0.3, 33.49], [1.92, 18.25, 32.25], [3.83, 0.28, 31.13], [1.92, 2.21, 29.9], [1.92, 0.19, 28.59], [3.84, 2.28, 27.57], [1.92, 0.44, 26.27], [1.92, 14.26, 39.36], [3.84, 16.26, 38.26], [1.92, 18.25, 37.07], [1.92, 16.25, 35.82], [3.83, 18.25, 34.61], [1.92, 16.26, 33.49], [1.92, 14.26, 32.25], [3.83, 16.26, 31.14], [1.91, 18.25, 29.92], [1.92, 16.32, 28.66], [0.0, 18.17, 26.63], [1.92, 15.99, 26.41], [1.92, 10.27, 39.36], [3.84, 12.27, 38.26], [1.92, 14.26, 37.07], [1.92, 12.27, 35.82], [3.83, 14.26, 34.61], [1.92, 12.27, 33.49], [1.92, 10.27, 32.25], [3.83, 12.27, 31.13], [1.92, 14.26, 29.92], [1.92, 12.21, 28.64], [3.84, 14.26, 27.68], [1.92, 12.51, 26.37]], "relaxed_positions_A": [[0.0, 0.0, 6.72], [1.92, 1.11, 7.53], [0.0, 2.22, 8.32], [1.92, 1.11, 9.86], [3.83, 2.21, 10.64], [0.0, 19.94, 11.43], [0.0, 2.22, 13.0], [0.0, 0.0, 13.79], [1.92, 1.11, 14.57], [0.0, 0.0, 16.14], [1.92, 1.11, 16.92], [0.0, 2.22, 17.7], [1.92, 1.07, 19.26], [3.84, 2.21, 20.02], [3.84, 19.91, 20.85], [0.0, 2.25, 22.3], [-0.0, 0.1, 23.16], [1.92, 1.18, 23.75], [1.92, 3.33, 6.72], [0.0, 4.43, 7.53], [1.92, 5.54, 8.32], [0.0, 4.43, 9.86], [1.92, 5.54, 10.64], [1.92, 3.32, 11.43], [1.92, 5.54, 13.0], [1.92, 3.32, 13.79], [0.0, 4.43, 14.57], [1.92, 3.32, 16.14], [3.84, 4.43, 16.92], [1.92, 5.54, 17.7], [3.84, 4.43, 19.24], [1.92, 5.54, 19.99], [1.92, 3.31, 20.75], [1.92, 5.5, 22.25], [1.92, 3.37, 23.11], [3.84, 4.44, 23.79], [0.0, 6.65, 6.72], [1.92, 7.75, 7.53], [0.0, 8.86, 8.32], [1.92, 7.75, 9.86], [3.83, 8.86, 10.64], [0.0, 6.64, 11.43], [0.0, 8.86, 13.0], [3.84, 6.65, 13.79], [1.92, 7.75, 14.57], [3.84, 6.65, 16.14], [1.92, 7.75, 16.92], [0.0, 8.86, 17.7], [1.92, 7.78, 19.25], [3.84, 8.88, 20.04], [3.84, 6.67, 20.76], [0.0, 8.88, 22.35], [3.84, 6.58, 23.06], [1.92, 7.61, 23.74], [1.92, 9.97, 6.72], [0.0, 11.08, 7.53], [1.92, 12.19, 8.32], [0.0, 11.08, 9.86], [1.92, 12.18, 10.64], [1.92, 9.97, 11.43], [1.92, 12.19, 13.0], [1.92, 9.97, 13.79], [0.0, 11.08, 14.57], [1.92, 9.97, 16.14], [3.84, 11.08, 16.92], [1.92, 12.19, 17.7], [3.84, 11.14, 19.3], [1.92, 12.18, 20.12], [1.92, 9.98, 20.84], [1.92, 12.02, 22.61], [1.92, 9.81, 23.24], [-0.0, 10.58, 24.43], [0.0, 13.3, 6.72], [1.92, 14.4, 7.53], [0.0, 15.51, 8.32], [1.92, 14.4, 9.86], [3.83, 15.51, 10.64], [0.0, 13.29, 11.43], [0.0, 15.51, 13.0], [3.84, 13.29, 13.79], [1.92, 14.4, 14.57], [3.84, 13.29, 16.14], [1.92, 14.4, 16.92], [0.0, 15.51, 17.7], [1.92, 14.37, 19.32], [3.84, 15.52, 20.11], [3.84, 13.31, 21.02], [-0.0, 15.74, 22.49], [3.84, 13.3, 23.33], [1.92, 14.42, 23.71], [1.92, 16.62, 6.72], [0.0, 17.72, 7.53], [1.92, 18.83, 8.32], [0.0, 17.72, 9.86], [1.92, 18.83, 10.64], [1.92, 16.61, 11.43], [1.92, 18.83, 13.0], [1.92, 16.62, 13.79], [0.0, 17.72, 14.57], [1.92, 16.62, 16.14], [3.84, 17.72, 16.92], [1.92, 18.83, 17.7], [3.84, 17.71, 19.28], [1.92, 18.82, 20.06], [1.92, 16.61, 20.85], [1.92, 18.79, 22.45], [1.92, 16.67, 23.27], [-0.0, 17.97, 24.35], [1.92, 6.28, 39.33], [3.84, 8.27, 38.23], [1.92, 10.27, 37.04], [1.92, 8.27, 35.79], [3.84, 10.27, 34.58], [1.92, 8.28, 33.46], [1.92, 6.28, 32.22], [3.84, 8.3, 31.11], [1.92, 10.31, 29.88], [1.92, 8.4, 28.6], [3.84, 10.37, 26.7], [1.92, 8.19, 26.33], [1.92, 2.29, 39.33], [3.84, 4.29, 38.23], [1.92, 6.28, 37.04], [1.92, 4.29, 35.79], [3.84, 6.28, 34.58], [1.92, 4.29, 33.46], [1.92, 2.29, 32.22], [3.84, 4.29, 31.1], [1.92, 6.37, 29.88], [1.92, 4.28, 28.74], [3.84, 6.3, 27.59], [1.92, 4.3, 26.47], [1.92, 18.24, 39.33], [3.84, 0.3, 38.23], [1.92, 2.29, 37.04], [1.92, 0.3, 35.79], [3.84, 2.29, 34.58], [1.92, 0.3, 33.46], [1.92, 18.25, 32.22], [3.84, 0.29, 31.11], [1.92, 2.2, 29.87], [1.92, 0.18, 28.59], [3.84, 2.28, 27.56], [1.92, 0.38, 26.31], [1.92, 14.25, 39.33], [3.84, 16.25, 38.23], [1.92, 18.24, 37.04], [1.92, 16.25, 35.79], [3.84, 18.25, 34.58], [1.92, 16.25, 33.46], [1.92, 14.26, 32.22], [3.84, 16.25, 31.12], [1.92, 18.23, 29.89], [1.92, 16.32, 28.61], [-0.0, 18.14, 26.65], [1.92, 15.96, 26.36], [1.92, 10.27, 39.33], [3.84, 12.26, 38.23], [1.92, 14.26, 37.04], [1.92, 12.26, 35.79], [3.84, 14.26, 34.58], [1.92, 12.26, 33.46], [1.92, 10.27, 32.22], [3.84, 12.27, 31.11], [1.92, 14.26, 29.9], [1.92, 12.21, 28.57], [3.84, 14.26, 27.69], [1.92, 12.56, 26.31]], "largest_force_eV_per_A": 0.064}, "run_times": ["structure search with the learned potential PET-MAD and D3 (168 atoms): 213 s on 16 vCPUs (AMD EPYC).", "r²SCAN+rVV10 potentials and edges of a bulk crystal in our DFT code (3 atoms): 9 s on 16 vCPUs (Intel Xeon).", "HSE06 band edges of a bulk crystal in our DFT code (3 atoms): 5 s on 16 vCPUs (Intel Xeon).", "r²SCAN+rVV10 relaxation of a slab in our DFT code, 3 runs (60 to 168 atoms): 60 to 667 s each on 16 vCPUs (Intel Xeon).", "r²SCAN+rVV10 single point of a slab in our DFT code, 3 runs (60 to 168 atoms): 66 to 565 s each on 16 vCPUs (AMD EPYC, Intel Xeon)."]}